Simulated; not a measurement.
{"film": "amorphous In–Ga oxide (In:Ga = 3:1)", "defect": "an added H₂ molecule", "series": "H₂ molecules in amorphous In–Ga oxide (In:Ga = 3:1), from site to site", "method": "Plane-wave PAW DFT in our DFT code, at the one k-point (¼, ¼, ¼) and at the film's own fixed lattice. r²SCAN found the structures, with the middle of a smooth cutoff at 330 eV in the searches and then at 540 eV. HSE06, DD-PBE0 and HISS are single points at those structures, at 510 eV. DD-PBE0 has 1/ε∞ = 0.255 of exact exchange, by the film's calculated ε∞, and HISS is a double range-separated hybrid. An even number of electrons was relaxed without spin, and then tested for a lower magnetic state in r²SCAN, but in the hybrids only at saddles with a narrow gap. \"HSE06, relaxed\" is no single point, but has each structure converged again in HSE06. At each charge DFT relaxed starting structures about the site, and for a full shell that stayed there a learned potential proposed more. The lowest form at the site was taken, which needn't be the lowest in the cell. Where hops were searched, it then settled, step by step, into any lower minimum that it reaches with its electrons kept, either over less than 0.2 eV or, if that minimum is no hop away, by a way no higher than its lowest hop. Values are for the settled form unless they say otherwise. Only intact H₂ was searched, and a split pair may lie lower. Its turning is treated as a harmonic vibration, which is crude in a wide void. A hop moves an O or H by over 1.5 Å to another site, or changes what an H is bonded to. It keeps any trapped electrons at every minimum and saddle on its way, and in r²SCAN has a barrier back of at least 0.15 eV. Its barrier is r²SCAN's highest saddle over the start, with no zero-point energy or correction for images. Where it has several, those within 0.1 eV of that one were tested too, and some lower ones, as where its prefactor is large. Its rate adds the waiting time over any of them that lengthens the wait by a quarter or more in some method. An untested one may still be the slowest. A rate is along that one way, and counts no time in any minimum but the start. A hop's end may fall further. A single hop may be undone, so these aren't the activation energies of diffusion. Climbing-image nudged elastic bands (NEBs) ran towards the likeliest neighbouring minima. A saddle was sought at each hump, and any that converged was relaxed down both sides, until saddles, or NEBs with no hump, joined the two ends, or a few rounds had run. The lowest hops found are given, with each sort of end in turn. Rates are from harmonic transition-state theory with quantum modes and no thermal expansion, times Skodje and Truhlar's tunnelling factor for a parabolic barrier. A prefactor is one saddle's rate divided by exp(−barrier/kT), so it includes the zero-point energy, which the barrier leaves out. Every method's rate has r²SCAN's prefactor, in which any other mode within 15 cm⁻¹ of zero counts as 15. The modes are the whole cell's, at the lower cutoff. Structures and charges are r²SCAN's. In, Ga and Zn count as bonded to O within 2.65, 2.35 and 2.5 Å, and to H within 2.45, 2.2 and 2.25. A bond to O is broken or made if it passes that by 0.15 Å on both sides. Coordinates are in Å from the O, the vacant site, the H or the middle of two H.", "film's_making": "The film is modelled by 8 cubic, periodic and stoichiometric cells of 180 atoms, with no surface and no hydrogen of their own. A learned potential cooled each from a melt, at 10 K/ps from 1,900 to 700 K, at no pressure. r²SCAN relaxed the cells to zero pressure, though a cube keeps a shear stress of about 1 GPa, and aged them: it put a vacancy (neutral, and +2) or a proton at each O, or a hydride beside each metal atom, relaxed, undid that and relaxed again, and kept any form that was over 0.04 eV lower with no O–O or metal–metal bond. A wider search can still find lower ones. A sputtered or ALD film isn't made so, and its structure may differ.", "known_errors": "At 34 sites r²SCAN's search was repeated with twice the effort and another seed. Of their 50 lowest barriers, 37 stayed within 0.05 eV. The rest moved by a median of 24%, and three several-fold, mostly as the defect began in another form. At the full cutoff and with opposite finite differences, 12 hops' r²SCAN prefactors moved by 0.08 of a decade (root mean square; 20%), but the harmonic approximation itself wasn't tested. Converged again in cells eight times as large, in r²SCAN at the lower cutoff, 61 barriers moved by 0.10 eV (root mean square; 12% of their mean), and most where the defect rearranges the film widely. Nine more had saddles whose filled level lay over r²SCAN's conduction edge or within 0.3 eV of it, and at least four of those ionised. Even with their electrons kept at the defect, the nine fell by 25% on average (17% in HSE06 at those structures), and two by over 75%. At the same structures, 31 r²SCAN barriers differed in VASP by 0.05 eV (root mean square; 6%). Against the RPA at the same structures, 36 barriers of defects with H were on average 12% lower in r²SCAN, and 7 to 8% in HSE06 and DD-PBE0, while HISS's scattered by 12%. For 24 of bare vacancies, the root mean square difference was 5% in HSE06 and DD-PBE0, 10% in r²SCAN and 14% in HISS.", "lab_check": "We found no measured barrier or rate that is known to be this defect's, so these values are unchecked. Models of films' anneals and transistors' drift that were built on like calculations have missed their tests against measurements.", "cell": {"atoms": "In54 Ga18 O108", "side_Å": 13.26, "film's_density_g/cm³": 6.51}, "site": "cell 7, site 178, an O that was chosen beside its cell's widest void", "charges": [{"charge": "0", "start": {"hydrogen_is": "H₂", "hydrogen": [{"nearest_O_Å": 2.138, "other_H_Å": 0.747, "Bader_charge_e": -0.01}, {"nearest_O_Å": 2.396, "other_H_Å": 0.747, "Bader_charge_e": -0.01}]}, "search": "33 relaxations at neighbouring places, 35 NEBs and 37 saddles", "hops": [{"hop": "H₂ moves to another place", "saddles_on_the_way": 1, "H_moves_Å": [2.76, 3.75], "film's_change": {"furthest_move": "O by 0.19 Å"}, "saddle": {"its_unstable_mode_moves_most": "H", "hydrogen": [{"nearest_O_Å": 2.15, "its_metals": "In at 2.35 Å (5 O)", "other_H_Å": 0.754, "Bader_charge_e": -0.03}, {"nearest_O_Å": 1.9, "its_metals": "In at 2.35 Å (5 O)", "other_H_Å": 0.754, "Bader_charge_e": 0.02}], "atoms_within_3.5_Å_of_the_moving_H_xyz": "H 0.00 0.00 0.00; H -0.72 0.17 0.17; O 1.57 1.30 0.68; O 0.15 -1.34 -1.73; In -0.93 -2.16 -0.11; O -1.92 1.19 1.22; In -0.08 2.00 1.70; O -2.74 -1.19 -0.48; O -1.32 -1.90 1.97; In 0.65 0.56 -3.05; In 2.14 -2.06 -1.24; O 0.91 -3.08 0.49; Ga 3.05 0.36 1.22", "imaginary_wavenumber_cm⁻¹": 206}, "end": {"hydrogen_is": "H₂", "hydrogen": [{"nearest_O_Å": 2.043, "its_metals": "In at 2.41 Å (5 O)", "other_H_Å": 0.747, "Bader_charge_e": 0.01}, {"nearest_O_Å": 2.106, "its_metals": "In at 2.31 Å (5 O)", "other_H_Å": 0.747, "Bader_charge_e": -0.02}]}, "end_over_the_start_eV": {"r²SCAN": 0.26, "HSE06": 0.24, "DD-PBE0": 0.24, "HISS": 0.21, "HSE06, relaxed": 0.25}, "barrier_eV": {"r²SCAN": 0.43, "HSE06": 0.38, "DD-PBE0": 0.38, "HISS": 0.35, "HSE06, relaxed": 0.39}, "barrier's_range_across_methods": {"eV": 0.08, "percent_of_their_mean": 20}, "zero-point_change_eV": 0.03, "rates": {"100 °C": {"prefactor_THz": 1.8, "log10_of_the_rate_per_second": {"r²SCAN": 6.5, "HSE06": 7.1, "DD-PBE0": 7.1, "HISS": 7.5, "HSE06, relaxed": 7.0}, "range_in_decades": 1.0, "H's_rate_over_D's": 1.2}, "250 °C": {"prefactor_THz": 2.1, "log10_of_the_rate_per_second": {"r²SCAN": 8.2, "HSE06": 8.6, "DD-PBE0": 8.6, "HISS": 9.0, "HSE06, relaxed": 8.6}, "range_in_decades": 0.7, "H's_rate_over_D's": 1.3}, "400 °C": {"prefactor_THz": 2.3, "log10_of_the_rate_per_second": {"r²SCAN": 9.2, "HSE06": 9.5, "DD-PBE0": 9.5, "HISS": 9.7, "HSE06, relaxed": 9.5}, "range_in_decades": 0.6, "H's_rate_over_D's": 1.3}}}, {"hop": "from H₂ to one H on metal and a hydroxyl", "saddles_on_the_way": 1, "H_moves_Å": [2.15, 1.4], "film's_change": {"furthest_move": "O by 0.83 Å", "move_over_0.5_Å": "2 O", "bonds_broken": "3 In–O", "bonds_made": "2 In–O"}, "saddle": {"its_unstable_mode_moves_most": "H", "hydrogen": [{"nearest_O_Å": 1.278, "next_O_Å": 2.75, "between_those_O_Å": 3.62, "nearest_O's_metals": "In at 2.08 Å (6 O), In at 2.16 Å (5 O), In at 2.27 Å (6 O)", "other_H_Å": 0.936, "Bader_charge_e": 0.38}, {"nearest_O_Å": 2.209, "its_metals": "In at 1.97 Å (5 O)", "other_H_Å": 0.936, "Bader_charge_e": -0.36}], "atoms_within_3.5_Å_of_the_moving_H_xyz": "H 0.00 0.00 0.00; H 0.04 0.93 -0.01; O 0.01 -1.27 -0.15; In 0.59 0.92 -1.90; O 1.43 1.32 1.94; O -1.71 1.10 -1.87; In -1.17 -2.37 1.17; In 1.95 -2.13 0.24; O 2.39 -0.16 -1.70; O -2.87 -1.22 0.77; O -1.96 1.15 2.29; In -0.34 -2.51 -2.02; In -3.13 -0.31 -1.18; O 0.09 -0.85 -3.28; O 1.32 2.85 -1.34; In 1.76 2.91 0.64", "imaginary_wavenumber_cm⁻¹": 760}, "end": {"hydrogen_is": "one H on metal and a hydroxyl", "hydrogen": [{"nearest_O_Å": 0.98, "next_O_Å": 2.65, "between_those_O_Å": 3.41, "nearest_O's_metals": "In at 2.14 Å (6 O), In at 2.22 Å (5 O), In at 2.48 Å (6 O)", "other_H_Å": 1.657, "Bader_charge_e": 0.6}, {"nearest_O_Å": 2.389, "its_metals": "In at 1.83 Å (5 O), In at 2.15 Å (5 O)", "other_H_Å": 1.657, "Bader_charge_e": -0.44}]}, "end_over_the_start_eV": {"r²SCAN": 0.59, "HSE06": 0.39, "DD-PBE0": 0.39, "HISS": 0.3, "HSE06, relaxed": 0.38}, "barrier_eV": {"r²SCAN": 0.84, "HSE06": 0.71, "DD-PBE0": 0.72, "HISS": 0.67, "HSE06, relaxed": 0.71}, "barrier's_range_across_methods": {"eV": 0.16, "percent_of_their_mean": 22}, "zero-point_change_eV": 0.0, "rates": {"100 °C": {"prefactor_THz": 17.0, "log10_of_the_rate_per_second": {"r²SCAN": 1.9, "HSE06": 3.6, "DD-PBE0": 3.5, "HISS": 4.1, "HSE06, relaxed": 3.7}, "range_in_decades": 2.2, "H's_rate_over_D's": 2.5}, "250 °C": {"prefactor_THz": 10.0, "log10_of_the_rate_per_second": {"r²SCAN": 4.9, "HSE06": 6.1, "DD-PBE0": 6.1, "HISS": 6.5, "HSE06, relaxed": 6.2}, "range_in_decades": 1.6, "H's_rate_over_D's": 2.2}, "400 °C": {"prefactor_THz": 7.5, "log10_of_the_rate_per_second": {"r²SCAN": 6.6, "HSE06": 7.5, "DD-PBE0": 7.5, "HISS": 7.8, "HSE06, relaxed": 7.6}, "range_in_decades": 1.2, "H's_rate_over_D's": 2.0}}}, {"hop": "from H₂ to one H on metal and a hydroxyl", "saddles_on_the_way": 1, "H_moves_Å": [1.53, 0.86], "film's_change": {"furthest_move": "O by 0.69 Å", "move_over_0.5_Å": "1 O", "bonds_broken": "1 In–O"}, "saddle": {"its_unstable_mode_moves_most": "H", "hydrogen": [{"nearest_O_Å": 2.263, "its_metals": "In at 2.21 Å (5 O)", "other_H_Å": 1.095, "Bader_charge_e": -0.46}, {"nearest_O_Å": 1.169, "next_O_Å": 2.46, "between_those_O_Å": 2.86, "nearest_O's_metals": "In at 2.09 Å (5 O), In at 2.18 Å (6 O), In at 2.33 Å (6 O)", "other_H_Å": 1.095, "Bader_charge_e": 0.45}], "atoms_within_3.5_Å_of_the_moving_H_xyz": "H 0.00 0.00 0.00; H -0.96 0.01 0.52; O 1.05 0.02 -0.52; O -1.13 -1.50 -1.59; O -1.13 1.66 -1.48; In 2.29 0.44 1.09; In 1.02 -1.94 -1.46; In -0.76 2.58 0.33; O 0.72 1.48 2.17; In 0.77 1.52 -2.29; In -2.65 0.27 -1.59; O 1.89 -1.28 2.19; In -2.76 -0.11 1.81; In 0.31 -0.52 3.28; O 1.09 3.11 -0.72; O -1.98 1.89 1.98; O 0.87 -0.58 -3.22; O -1.44 -1.40 2.73", "imaginary_wavenumber_cm⁻¹": 934}, "end": {"hydrogen_is": "one H on metal and a hydroxyl", "hydrogen": [{"nearest_O_Å": 2.415, "its_metals": "In at 1.87 Å (5 O), In at 2.21 Å (6 O)", "other_H_Å": 1.836, "Bader_charge_e": -0.48}, {"nearest_O_Å": 0.982, "next_O_Å": 2.37, "between_those_O_Å": 2.88, "nearest_O's_metals": "In at 2.13 Å (5 O), In at 2.21 Å (6 O), In at 2.41 Å (6 O)", "other_H_Å": 1.836, "Bader_charge_e": 0.59}]}, "end_over_the_start_eV": {"r²SCAN": 0.79, "HSE06": 0.68, "DD-PBE0": 0.68, "HISS": 0.75, "HSE06, relaxed": 0.67}, "barrier_eV": {"r²SCAN": 0.97, "HSE06": 0.98, "DD-PBE0": 0.99, "HISS": 1.13, "HSE06, relaxed": 0.98}, "barrier's_range_across_methods": {"eV": 0.16, "percent_of_their_mean": 15}, "zero-point_change_eV": -0.08, "rates": {"100 °C": {"prefactor_THz": 110.0, "log10_of_the_rate_per_second": {"r²SCAN": 0.9, "HSE06": 0.8, "DD-PBE0": 0.7, "HISS": -1.2, "HSE06, relaxed": 0.8}, "range_in_decades": 2.1, "H's_rate_over_D's": 4.0}, "250 °C": {"prefactor_THz": 37.0, "log10_of_the_rate_per_second": {"r²SCAN": 4.2, "HSE06": 4.2, "DD-PBE0": 4.1, "HISS": 2.7, "HSE06, relaxed": 4.2}, "range_in_decades": 1.5, "H's_rate_over_D's": 3.0}, "400 °C": {"prefactor_THz": 21.0, "log10_of_the_rate_per_second": {"r²SCAN": 6.0, "HSE06": 6.0, "DD-PBE0": 5.9, "HISS": 4.9, "HSE06, relaxed": 6.0}, "range_in_decades": 1.2, "H's_rate_over_D's": 2.5}}}]}], "note_on_the_runs": "A run of rough relaxations has up to four, with the time of all and the steps of the longest.", "run_times": ["rough r²SCAN relaxations of a search, in our DFT code, 9 runs (182 atoms): 132 to 466 s each on 8 vCPUs (AMD EPYC, Intel Xeon).", "rough r²SCAN bands, with their saddles and descents, in our DFT code, 35 runs (182 atoms): 240 to 3,486 s each on 8 vCPUs (AMD EPYC, Intel Xeon).", "r²SCAN saddle search and single point, in our DFT code, 3 runs (182 atoms): 285 to 540 s each on 8 vCPUs (AMD EPYC, Intel Xeon).", "single points in HSE06, DD-PBE0, HISS, with the search for lower states, in our DFT code, 6 runs (182 atoms): 43 to 74 s each on one H100.", "HSE06 saddle search and single point, in our DFT code, 3 runs (182 atoms): 31 to 39 s each on one H100.", "r²SCAN relaxation and single point, in our DFT code, 3 runs (182 atoms): 179 to 866 s each on 8 vCPUs (AMD EPYC, Intel Xeon).", "HSE06 relaxation and single point, in our DFT code, 3 runs (182 atoms): 28 to 46 s each on one H100.", "the whole cell's rough r²SCAN force constants, by finite differences, in our DFT code, 4 runs (182 atoms): 199 to 243 s each on one H100."]}